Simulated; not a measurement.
{"property": "cleavage with guests", "host": "Cu", "host_structure": "fcc", "plane": "(1 1 1)", "guest": "S on Cu sites", "coverage": "18.09 per nm², which is 1 in 1 of the plane's own cells", "series": ["The cleavage of fcc Cu on (1 1 1), with guests on Cu sites, 1 in 1 cell", "The cleavage of fcc Cu on (1 1 1), with S on Cu sites"], "definition": "The guests lie in an ordered sheet at the cut. The work of separation is the energy to part the crystal at a cut, per unit area, and so is the sum of the two new faces' energies. The rigid one moves the two sides apart with no atom relaxed, and the traction is its slope with the opening. The relaxed work's change for each guest is the guest's energy on the new face less that in the crystal, which is the segregation energy in Rice and Wang's theory of embrittlement. A negative one weakens the crystal. The number of guests is fixed, as in a fast fracture, and every cell is neutral. The relaxed work takes them from their lowest form in the crystal to their lowest on a face, and the rigid one parts the crystal as it has relaxed around them. The rigid values are those of one cut. The cut one layer further along, or one that leaves the guests on the other half, can be weaker. Other defects of the same atoms in the crystal, such as an interstitial guest beside a vacancy, weren't searched, and may be lower. The z axis is the plane's normal, so a slab's upper face is (1 1 1).", "method": "r²SCAN in VASP 6.6.1 (a patched build), on 7 sites that are 14.4 Å thick, in a cell of 2.53 × 2.53 Å at 60°, with about 12.5 Å of vacuum once they're apart. The learned potential PET-MAD ranked the plane's cuts, of which r²SCAN's lowest was taken, and searched the clean faces for a reconstruction in this cell. It then relaxed the guest from the faces' outermost Cu sites, and from each sort of Cu site in the crystal, in 22 relaxations. r²SCAN relaxed the lowest forms, and every value and structure here is DFT's. In the crystal the plane's lattice was held, and the cell's lean and height relaxed on the coarser mesh, so the traction at no opening isn't quite zero. The search held that lean, so it may have missed a lower form that needs a slide. The guest was given no moment of its own in its relaxations. Proposed forms in which a layer peels off, or a whole dense plane of a clean face slides onto other sites, were left out, since in a metastable crystal they begin another phase. The slab's middle, with 1 of its atoms, was held as in the crystal. The rest was relaxed on 144 k-points, and the energy is on 432 k-points, with Methfessel–Paxton smearing of 0.3 eV and, where its faces differ, a dipole correction. A relaxation had that only if the slab has a gap and its two vacuum levels differ by over 1 eV. The closed cell has the same points in the plane, and its cut was opened by lengthening its third vector, with fewer points along that as it opens, which can move the curve's tail by up to 3% of the work. All values are from plane waves to 600 eV and the PAW datasets Cu_GW and S_h. Stresses were corrected for the basis's Pulay stress. The clean cells were run without spin. PBEsol, RPBE and r²SCAN+rVV10 repeated the key energies, and the traction at r²SCAN's peak, as single points on its structures, strained to their own lattices, but for r²SCAN+rVV10, which is on r²SCAN's. The other functionals had the starting moments of r²SCAN's magnetic states, and tried no others. Bader's charges are from critic2. Neighbours are listed out to 3.08 Å, or to 1.22 times the nearest one's distance if that is more, and gaps are those on the k-mesh. There is no spin–orbit coupling, zero-point motion or temperature.", "known_errors": "On the cases calculated so far, the main method missed its check against published measurements, most of them taken from abstracts or at second hand: against solutes' measured enthalpies of segregation to elements' surfaces, the sign was right in 63 of 69. The size was off by 85% (0.33 eV) at the median of 30, and typically 1.7 times the measured one, and the order was right in 87% of the pairs whose measurements differ by over 30%. In a few tests, a finer k-mesh, a thicker slab or single points in a second code, our DFT code, moved a guest's change in the relaxed work by about 0.01 eV, or under 1% of its cell's work. A harder search of 9 random cases moved none by over 0.01 eV. Those forms are included, but a face, or a guest on a site, may have a lower one too. The changes in the rigid work and the traction depend far more on the guest's form, and on how it lies to the cut: with N in AlN, two equally low forms give the first as 0.0 and −1.0 eV. ", "change_in_the_relaxed_work_eV_per_guest": {"r2SCAN": -0.65, "PBEsol": -0.66, "RPBE": -0.58, "r2SCAN+rVV10": -0.67}, "agreement_on_that_change": "The methods agree on the sign. They span 0.09 eV, or 14% of their mean size.", "change_in_the_relaxed_work_percent": {"r2SCAN": -60.3, "PBEsol": -58.2, "RPBE": -71.9, "r2SCAN+rVV10": -52.4}, "change_in_the_rigid_work_eV_per_guest": {"r2SCAN": -0.64, "PBEsol": -0.63, "RPBE": -0.55, "r2SCAN+rVV10": -0.66}, "change_in_the_peak_traction_percent": {"r2SCAN": -50.6, "PBEsol": -45.9, "RPBE": -53.3, "r2SCAN+rVV10": -47.5}, "agreement_on_the_traction's_change": "The methods agree on the sign. They span 7.4 percentage points, or 15% of their mean size.", "relaxed_work_of_separation_J_per_m2": {"with_guests": {"r2SCAN": 1.247, "PBEsol": 1.373, "RPBE": 0.626, "r2SCAN+rVV10": 1.774}, "clean": {"r2SCAN": 3.14, "PBEsol": 3.29, "RPBE": 2.23, "r2SCAN+rVV10": 3.73}}, "peak_traction_GPa": {"with_guests": {"r2SCAN": 11.0, "PBEsol": 12.8, "RPBE": 8.09, "r2SCAN+rVV10": 12.6}, "clean": {"r2SCAN": 22.2, "PBEsol": 23.7, "RPBE": 17.3, "r2SCAN+rVV10": 24.0}}, "cut": {"bonds_broken_in_the_cell": "3 Cu–Cu of 2.53 Å", "outermost_atoms": "1 Cu on both faces", "gap_between_its_atomic_planes_ang": 2.06}, "perfect_crystal_r2SCAN": {"space_group": "Fm-3m (225)", "conventional_cell_to_which_the_indices_refer": {"a_ang": 3.573}, "atoms": [{"element": "Cu", "neighbours_ang": "12 Cu at 2.527", "bader_charge_e": 0.0}]}, "guest_in_the_crystal_r2SCAN": {"distance_from_the_cut's_middle_ang": 1.2, "neighbours_ang": "2 Cu at 2.394, 6 S at 2.527", "bader_charge_e": -0.23, "expansion_along_the_normal_ang": 0.58, "slide_of_the_two_halves_past_each_other_ang": 1.46, "starts_on_the_coarser_mesh": [{"start": "one of the search's", "energy_eV": 0.31, "distance_from_the_cut's_middle_ang": 1.15, "neighbours_ang": "6 S at 2.527, 6 Cu at 2.728"}, {"start": "one of the search's", "ended": "as the one given"}], "structure": {"cell_ang": [[2.527, 0.0, 0.0], [1.263, 2.188, 0.0], [-1.263, -0.729, 15.021]], "atoms_ang": ["Cu 1.299 0.066 1.315", "Cu 2.563 0.796 3.343", "Cu 3.826 1.525 5.404", "Cu 5.089 2.255 7.459", "Cu 6.353 2.984 9.520", "Cu 7.616 3.713 11.548", "S 7.616 3.713 13.942"]}}, "guest_on_a_face_r2SCAN": {"face": "upper", "height_over_the_host's_outermost_atom_ang": 2.3, "neighbours_ang": "1 Cu at 2.300, 6 S at 2.527", "bader_charge_e": -0.15, "work_function_eV": {"upper_face": 5.2, "lower_face": 4.85}, "starts_on_the_coarser_mesh": [{"start": "one of the search's", "ended": "as the one given"}], "structure": {"cell_ang": [[2.527, 0.0, 0.0], [1.263, 2.188, 0.0], [0.0, 0.0, 24.9]], "atoms_ang": ["Cu 1.264 0.728 6.297", "Cu 2.528 1.457 8.338", "Cu 3.791 2.187 10.388", "Cu 5.054 2.916 12.439", "Cu 6.318 3.645 14.500", "Cu 7.581 4.375 16.527", "S 10.108 4.375 18.827"]}}, "clean_slab_r2SCAN": {"work_function_eV": 4.84, "largest_move_from_the_crystal's_sites_ang": 0.03}, "rigid_opening_with_guests_r2SCAN": {"columns": ["opening_ang", "energy_J_per_m2", "traction_GPa"], "rows": ["0 | 0.0 | 1.41", "0.25 | 0.179 | 10.5", "0.34 | 0.275 | 11.0", "0.45 | 0.393 | 10.5", "0.65 | 0.588 | 8.91", "0.9 | 0.783 | 6.52", "1.4 | 1.029 | 3.55", "2.2 | 1.21 | 1.27", "apart | 1.299 | –"]}, "rigid_opening_clean_r2SCAN": {"columns": ["opening_ang", "energy_J_per_m2", "traction_GPa"], "rows": ["0 | 0.0 | -0.08", "0.25 | 0.274 | 18.6", "0.45 | 0.696 | 22.2", "0.65 | 1.135 | 21.2", "0.9 | 1.623 | 17.7", "1.4 | 2.32 | 10.6", "2.2 | 2.868 | 4.16", "apart | 3.149 | –"]}, "run_times": ["r²SCAN relaxation of the crystal, in VASP (1 atoms): 227 s on 16 vCPUs (AMD EPYC).", "a search of cuts and their faces on the learned potential PET-MAD (7 atoms): 66 s on 16 vCPUs (Intel Xeon).", "r²SCAN relaxation of a slab, in VASP, 3 runs (7 atoms): 52 to 104 s each on 16 vCPUs (AMD EPYC).", "r²SCAN relaxation of a slab, from a shake, in VASP, 2 runs (7 atoms): 236 to 262 s each on 16 vCPUs (AMD EPYC).", "a search of faces in a wider cell on the learned potential PET-MAD (7 atoms): 79 s on 16 vCPUs (AMD EPYC).", "a search of a guest's sites on the learned potential PET-MAD (7 atoms): 66 s on 16 vCPUs (Intel Xeon).", "r²SCAN single point of the closed cell, in VASP, 3 runs (7 atoms): 65 to 380 s each on 16 vCPUs (AMD EPYC, Intel Xeon).", "r²SCAN single point of a slab, in VASP, 4 runs (7 atoms): 76 to 138 s each on 16 vCPUs (AMD EPYC, Intel Xeon).", "r²SCAN single point of a partly opened cut, in VASP, 13 runs (7 atoms): 100 to 317 s each on 16 vCPUs (AMD EPYC, Intel Xeon).", "PBEsol relaxation of the crystal, in VASP (1 atoms): 38 s on 16 vCPUs (AMD EPYC).", "PBEsol single point of the closed cell, in VASP, 2 runs (7 atoms): 56 to 147 s each on 16 vCPUs (Intel Xeon).", "PBEsol single point of a slab, in VASP, 4 runs (7 atoms): 39 to 62 s each on 16 vCPUs (AMD EPYC, Intel Xeon).", "PBEsol single point of a partly opened cut, in VASP, 2 runs (7 atoms): 58 to 98 s each on 16 vCPUs (AMD EPYC, Intel Xeon).", "RPBE relaxation of the crystal, in VASP (1 atoms): 43 s on 16 vCPUs (AMD EPYC).", "RPBE single point of the closed cell, in VASP, 2 runs (7 atoms): 90 to 175 s each on 16 vCPUs (AMD EPYC, Intel Xeon).", "RPBE single point of a slab, in VASP, 4 runs (7 atoms): 57 to 80 s each on 16 vCPUs (AMD EPYC, Intel Xeon).", "RPBE single point of a partly opened cut, in VASP, 2 runs (7 atoms): 46 to 168 s each on 16 vCPUs (Intel Xeon).", "r²SCAN+rVV10 single point of the closed cell, in VASP, 2 runs (7 atoms): 186 to 312 s each on 16 vCPUs (AMD EPYC, Intel Xeon).", "r²SCAN+rVV10 single point of a slab, in VASP, 4 runs (7 atoms): 123 to 203 s each on 16 vCPUs (AMD EPYC, Intel Xeon).", "r²SCAN+rVV10 single point of a partly opened cut, in VASP, 2 runs (7 atoms): 176 to 177 s each on 16 vCPUs (AMD EPYC).", "r²SCAN relaxation of the crystal with its guest, in VASP, 2 runs (7 atoms): 166 to 235 s each on 16 vCPUs (AMD EPYC, Intel Xeon)."]}